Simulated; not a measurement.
{"series": "Adsorption of O3 on bare oxides", "what_changes": "the oxide", "about": "These values are gathered from the members' own records, and the series may have further members that aren't given here. A pair of members is compared in the methods that have both. The methods disagree on it if two put it in opposite orders, each by more than any stated margin, and it's otherwise too close to tell if one is within that margin. Signs are counted likewise. A percentage is null where the mean size is within the margin. Agreement between methods doesn't show that they're right.", "quantities": [{"quantity": "adsorption energy, in eV", "methods_and_checks": ["Plane-wave PAW DFT, with one adsorbate in a periodic slab's cell. A learned potential proposed the poses, r²SCAN+rVV10 relaxed the best, and the other functionals took its lowest structure, which they relaxed again on metals and left as it was elsewhere, so another form may be lower in them. Each value is for the lowest structure found in which the adsorbate stays whole, counted from the clean slab and the free adsorbate, and is negative for binding. A member that reacted in every start, or in effect in its lowest structure, is missing. Reactions weren't searched for and no barrier was calculated, so a member with no remark on a lower product may be only metastable too. Members can also differ in their cell, as each one's coverage shows, and unlike surfaces in their slab's thickness and in how fully they're ended."], "members": [{"member": "bare MgO(100)", "note": "0.7 per nm²; O bonded to the surface's Mg at 2.16 Å; its own record has a doubt", "r²SCAN+rVV10": -0.92, "rev-vdW-DF2": -0.84, "RPBE-D3": -0.68, "HSE06-D3": -0.42}, {"member": "bare α-Al₂O₃(0001)", "note": "0.7 per nm²; O bonded to the surface's Al at 1.90 Å", "r²SCAN+rVV10": -1.19, "rev-vdW-DF2": -1.13, "RPBE-D3": -0.96, "HSE06-D3": -0.69, "ωB97M-V": -0.59}, {"member": "bare α-quartz SiO₂(0001), closed by siloxane bridges", "note": "0.7 per nm²; no bond to the surface; its class is unchecked against measurements", "r²SCAN+rVV10": -0.24, "rev-vdW-DF2": -0.18, "RPBE-D3": -0.16, "HSE06-D3": -0.17, "ωB97M-V": -0.22}, {"member": "bare anatase TiO₂(101)", "note": "0.9 per nm²; O bonded to the surface's Ti at 2.33 Å", "r²SCAN+rVV10": -0.6, "rev-vdW-DF2": -0.46, "RPBE-D3": -0.28, "HSE06-D3": -0.43, "ωB97M-V": -0.52}, {"member": "bare NiO(100)", "note": "0.7 per nm²; O bonded to the surface's Ni at 1.94 Å; its class is unchecked against measurements; its own record has a doubt", "r²SCAN+rVV10": -1.98, "rev-vdW-DF2": -2.27, "RPBE-D3": -1.82, "HSE06-D3": -0.98}, {"member": "bare Cu₂O(111)", "note": "0.8 per nm²; O bonded to the surface's Cu at 1.83 Å; counted from a metastable form of the clean slab; on a denser k-mesh than usual; this state may have a partly filled band, so its energy may depend more than usual on the coverage; its own record has a doubt", "r²SCAN+rVV10": -2.6, "rev-vdW-DF2": -2.14, "RPBE-D3": -1.72}, {"member": "bare wurtzite ZnO(10-10)", "note": "0.7 per nm²; O bonded to the surface's Zn at 1.98 Å; on a denser k-mesh than usual; this state may have a partly filled band, so its energy may depend more than usual on the coverage; its own record has a doubt", "r²SCAN+rVV10": -1.23, "rev-vdW-DF2": -0.96, "RPBE-D3": -0.84}, {"member": "bare β-Ga₂O₃(010)", "note": "0.7 per nm²; O bonded to the surface's Ga at 1.95 Å; counted from a metastable form of the clean slab; on a denser k-mesh than usual; this state may have a partly filled band, so its energy may depend more than usual on the coverage; its own record has a doubt", "r²SCAN+rVV10": -2.06, "rev-vdW-DF2": -1.69, "RPBE-D3": -1.43}, {"member": "bare bixbyite Y₂O₃(111)", "note": "0.5 per nm²; O bonded to the surface's Y at 2.44 Å; its own record has a doubt", "r²SCAN+rVV10": -1.96, "rev-vdW-DF2": -1.59, "RPBE-D3": -1.29, "HSE06-D3": -1.76}, {"member": "bare monoclinic ZrO₂(-111)", "note": "0.8 per nm²; O bonded to the surface's Zr at 2.25 Å", "r²SCAN+rVV10": -1.21, "rev-vdW-DF2": -0.87, "RPBE-D3": -0.24, "HSE06-D3": -1.01, "ωB97M-V": -1.41}, {"member": "bare α-MoO₃(010)", "note": "0.8 per nm²; no bond to the surface", "r²SCAN+rVV10": -0.26, "rev-vdW-DF2": -0.16, "RPBE-D3": -0.1, "HSE06-D3": -0.13, "ωB97M-V": -0.21}, {"member": "bare bixbyite In₂O₃(111)", "note": "0.6 per nm²; O bonded to the surface's In at 2.32 Å; the search also met a lower product of a reaction, at -1.46 eV in r²SCAN+rVV10; its own record has a doubt", "r²SCAN+rVV10": -1.21, "rev-vdW-DF2": -0.63, "RPBE-D3": -0.35, "HSE06-D3": -0.96, "ωB97M-V": -1.08}, {"member": "bare rutile SnO₂(110)", "note": "0.8 per nm²; O bonded to the surface's Sn at 2.07 Å", "r²SCAN+rVV10": -1.22, "rev-vdW-DF2": -0.91, "RPBE-D3": -0.58, "HSE06-D3": -0.92, "ωB97M-V": -1.04}, {"member": "bare hexagonal La₂O₃(0001)", "note": "0.8 per nm²; O bonded to the surface's La at 2.71 Å", "r²SCAN+rVV10": -1.28, "rev-vdW-DF2": -0.92, "RPBE-D3": -0.53, "HSE06-D3": -1.05, "ωB97M-V": -0.95}, {"member": "bare monoclinic HfO₂(-111)", "note": "0.8 per nm²; O bonded to the surface's Hf at 2.14 Å", "r²SCAN+rVV10": -1.31, "rev-vdW-DF2": -0.85, "RPBE-D3": -0.53, "HSE06-D3": -1.01, "ωB97M-V": -1.11}, {"member": "bare monoclinic WO₃(001)", "note": "0.9 per nm²; O bonded to the surface's W at 2.44 Å", "r²SCAN+rVV10": -0.69, "rev-vdW-DF2": -0.5, "RPBE-D3": -0.28, "HSE06-D3": -0.42, "ωB97M-V": -0.56}], "agreement": {"margin": 0.05, "all methods": {"on_each_member's_sign": {"agree": 16, "disagree": 0}, "on_each_pair's_order": {"agree": 80, "disagree": 23, "too_close_to_tell": 17}}, "rev-vdW-DF2 against r²SCAN+rVV10": {"on_each_member's_sign": {"agree": 16, "disagree": 0}, "on_each_pair's_order": {"agree": 93, "disagree": 7, "too_close_to_tell": 20}, "mean_difference": 0.241, "mean_absolute_difference_as_percent_of_the_mean_size": 22.2, "mean_absolute_difference_in_changes_between_members_as_percent_of_their_mean_size": 32.4}, "RPBE-D3 against r²SCAN+rVV10": {"on_each_member's_sign": {"agree": 16, "disagree": 0}, "on_each_pair's_order": {"agree": 91, "disagree": 10, "too_close_to_tell": 19}, "mean_difference": 0.511, "mean_absolute_difference_as_percent_of_the_mean_size": 40.9, "mean_absolute_difference_in_changes_between_members_as_percent_of_their_mean_size": 47.0}, "HSE06-D3 against r²SCAN+rVV10": {"on_each_member's_sign": {"agree": 13, "disagree": 0}, "on_each_pair's_order": {"agree": 59, "disagree": 1, "too_close_to_tell": 18}, "mean_difference": 0.317, "mean_absolute_difference_as_percent_of_the_mean_size": 29.3, "mean_absolute_difference_in_changes_between_members_as_percent_of_their_mean_size": 38.4}, "ωB97M-V against r²SCAN+rVV10": {"on_each_member's_sign": {"agree": 10, "disagree": 0}, "on_each_pair's_order": {"agree": 30, "disagree": 4, "too_close_to_tell": 11}, "mean_difference": 0.152, "mean_absolute_difference_as_percent_of_the_mean_size": 20.8, "mean_absolute_difference_in_changes_between_members_as_percent_of_their_mean_size": 48.6}}}]}